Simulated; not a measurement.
{"material": "P4₂/mnm RuO₂(100) on Pnnm InS(100)", "family": "metals on semiconductors and insulators", "design": {"substrate": "InS", "film": "RuO2", "fit": 1}, "method": "One abrupt interface between two stoichiometric slabs in vacuum, at 0 K, with the film strained to the substrate. Indices are on the axes of each space group's standard setting. Each crystal was relaxed beforehand in r²SCAN+rVV10 in VASP. The learned potential PET-MAD ranked its faces and endings, and with D3 chose the arrangement, and but for magnetic metals and some other magnets set the film's thinning and inner displacements and each slab's far face, which DFT holds as they are. r²SCAN+rVV10 in our DFT code (PAW, 480 eV, dipole correction) relaxed up to 6 Å on each side of the interface, and the same atoms of each slab alone, for up to three pairs of endings. The values are those of the pair with the highest work of separation less the cost of its two cuts, which is the potential's less what the bare slabs gain in DFT. Band edges are those of the unstrained bulk crystals in HSE06, plus any spin–orbit shift from r²SCAN in VASP, lined up by the atoms' potentials in each slab's middle, and followed to the interface along any field there.", "check_against_measurements": {"summary": "The barriers were compared with published measurements on 249 pairs, whatever face was measured and with a pair's two barriers related by its measured gap, and were 0.45 eV off for electrons and 0.53 for holes (root mean square), with the largest misses on wide gaps. Their differences between two substrates under one metal beat predicting none, though for electrons only narrowly without the gaps of over 5 eV, but those between two metals on one substrate didn't: they were 0.44 eV off against 0.38, though 70% of those measured at 0.2 eV or more had the right sign. The works were compared with those of 62 pairs, mostly from liquid drops on ceramics or glass and then raised by 28% (the median by which the solid metals' calculated surface energies exceed their liquids' measured surface tensions), and were 0.76 J/m² too high on average, most of all on nitrides, SiC and diamond, and their differences were worse than predicting none (1.04 against 0.54 J/m²). The dipole is unchecked. Where two metals' barriers were calculated to differ by 0.65 eV or more, the measured difference was typically a third of that, so a ranking of metals is the calculation's, and may not hold in real contacts. The 25 electron barriers that were calculated at 0.6 eV or less, with 1.5 eV or more for holes, were 0.5 eV too low on average. About a fifth of the library was added after this comparison: most of its magnets, ordered alloys and semimetals, every crystal of over 24 atoms, and those with Pr, Nd or a noble gas. Eleven electron barriers with those metals, seven of them Cr's, were then 0.77 eV off, or 0.43 without Cr on BN, which was 2.2 eV too low. Three more were stopped unfinished.", "properties": {"electron barrier": {"bar": "missed, with an error in a change of substrate of 0.63 eV, against a bar of 0.40 and 1.31 for predicting no change", "least_change_taken_as_resolved": "0.65 eV"}, "hole barrier": {"bar": "missed, with an error in a change of substrate of 0.80 eV, against a bar of 0.40 and 1.71 for predicting no change", "least_change_taken_as_resolved": "0.8 eV"}}, "failed": {"a barrier's change between two metals on one substrate": "an error of 0.44 eV, against a bar of 0.40 and 0.38 for predicting no change", "work of separation": "an error in a change of 1.04 J/m², against a bar of 0.45 and 0.54 for predicting no change"}}, "known_limit": "Against measurements of liquid metals on crystals with a gap, this method's works of separation did worse than predicting no change. They are those of ideal, clean faces, and can be many times the measured ones, above all on diamond, SiC and nitrides.", "warnings": ["Nothing tests how far the two crystals would react in time, or whether this interface could be grown. Other faces, endings or oxygen contents can give very different values."], "caution": "Some of these results are doubtful; see the notes after them.", "substrate": {"formula": "InS", "space_group": "Pnnm", "lattice_lengths_A": [4.488, 10.7, 3.954], "face": "(100)", "cells_in_the_ending": 1, "outer_planes_before_relaxing": "S, In at 1.6 Å, S at 2.2 Å, In at 2.7 Å (the cut goes through a plane of S₂, and leaves it partly filled, with S)", "on_the_relaxed_bare_face": "each element's outermost atom lies at a depth of 0.0 Å for S and 1.4 Å for In", "hse06_gap_eV": 1.89, "r2scan_rvv10_gap_without_spin_orbit_coupling_eV": 1.48, "spin_orbit_coupling_included": true, "bare_ionisation_energy_eV": 7.33, "bare_electron_affinity_eV": 5.44}, "film": {"formula": "RuO2", "space_group": "P4_2/mnm", "lattice_lengths_A": [4.469, 4.469, 3.11], "face": "(100)", "cells_in_the_ending": 1, "outer_planes_before_relaxing": "O, Ru at 0.9 Å, O at 1.7 Å, O at 2.2 Å", "on_the_relaxed_bare_face": "each element's outermost atom lies at a depth of 0.0 Å for O and 0.9 Å for Ru", "note": "The lattice lengths are the unstrained crystal's, and the bare levels the strained film's.", "bare_work_function_eV": 5.78}, "fit": "6 cells of RuO₂(100) on 2 of InS(100), with [01-2] along [001], in 84.6 Å² and 188 atoms; the film is strained by +3.4% and −1.8% in the plane and −1.1% along its normal", "values": {"electron_barrier_eV": 0.3, "hole_barrier_eV": 1.58, "work_of_separation_J_per_m2": 0.89, "shortest_distance_across_A": 2.04, "interface_dipole_eV": 0.03}, "standard_errors": {}, "definitions": {"electron_barrier_eV": "The substrate's conduction edge less the Fermi level.", "hole_barrier_eV": "The Fermi level less the substrate's valence edge.", "work_of_separation_J_per_m2": "The energy to part the interface into two relaxed slabs, with the film still strained.", "shortest_distance_across_A": "The shortest distance between an atom of the substrate and one of the film.", "interface_dipole_eV": "How far joining raises the film's levels against the substrate's, from where a common vacuum level puts them."}, "search": ["the learned potential PET-MAD, with D3's dispersion, relaxed 32 placings, and has a work of separation of 0.82 J/m² for this one", "InS ends, before relaxing and in one cell of its face, in S, In at 1.6 Å, S at 2.2 Å, In at 2.7 Å (the cut goes through a plane of S₂, and leaves it partly filled, with S)", "RuO₂ ends, before relaxing and in one cell of its face, in O, Ru at 0.9 Å, O at 1.7 Å, O at 2.2 Å"], "other_endings": [], "bonding": "shortest distance across 2.04 Å (O–In, the film's atom first); contacts within 1.17 times their covalent radii and 0.7 Å of both atoms' shortest: O–In 3.5 per nm² at 2.04–2.14 Å, Ru–S 2.4 per nm² at 2.41–2.43 Å", "structure": {"cell_A": [[7.909, 0.0, 0.0], [0.0, 10.7, 0.0], [0.0, 0.0, 51.2]], "symbols": "S In S In In S S In In S S In In S S In In S S In In S S In In S S In In S S In In S S In In S In S S In S In In S S In In S S In In S S In In S S In In S S In In S S In In S S In In S S In In S In S O Ru O O Ru O O Ru O O Ru O O Ru O O Ru O O Ru O O Ru O O Ru O O Ru O O Ru O O Ru O O Ru O O Ru O O Ru O O Ru O O Ru O O Ru O O Ru O O Ru O O Ru O O Ru O O Ru O O Ru O O Ru O O Ru O O Ru O O Ru O O Ru O O Ru O O Ru O O Ru O O Ru O O Ru O O Ru O O Ru O", "substrate_atoms": 80, "positions_from_the_learned_potential_A": [[0.0, 6.6, 6.63], [1.98, 6.92, 7.96], [1.98, 9.19, 9.12], [1.97, 4.71, 9.83], [0.0, 9.35, 10.67], [7.9, 3.4, 10.83], [0.01, 6.92, 11.49], [7.91, 1.15, 11.97], [1.98, 6.64, 13.1], [1.98, 1.64, 13.53], [1.98, 9.06, 13.7], [1.98, 4.07, 14.18], [0.0, 9.42, 15.3], [0.0, 3.71, 15.78], [0.0, 6.99, 15.95], [0.0, 1.28, 16.42], [1.98, 6.62, 17.54], [1.98, 1.64, 18.02], [1.98, 9.06, 18.19], [1.98, 4.07, 18.66], [0.0, 9.42, 19.79], [0.0, 3.71, 20.26], [0.0, 6.99, 20.43], [0.0, 1.28, 20.91], [1.98, 6.62, 22.03], [1.98, 1.64, 22.51], [1.98, 9.06, 22.68], [1.98, 4.07, 23.15], [0.0, 9.42, 24.28], [0.01, 3.72, 24.78], [7.82, 7.0, 24.91], [7.84, 1.29, 25.41], [1.95, 6.66, 26.38], [2.02, 1.69, 27.06], [2.34, 8.98, 27.05], [1.74, 4.2, 27.62], [0.58, 9.72, 28.52], [7.82, 3.69, 29.35], [7.61, 1.22, 29.86], [2.44, 9.87, 30.42], [3.96, 6.6, 6.63], [5.94, 6.92, 7.96], [5.94, 9.19, 9.12], [5.93, 4.71, 9.83], [3.96, 9.35, 10.67], [3.95, 3.4, 10.83], [3.96, 6.92, 11.49], [3.95, 1.15, 11.97], [5.94, 6.64, 13.1], [5.93, 1.64, 13.53], [5.93, 9.06, 13.7], [5.93, 4.07, 14.18], [3.95, 9.42, 15.3], [3.95, 3.71, 15.78], [3.95, 6.99, 15.95], [3.95, 1.28, 16.42], [5.93, 6.62, 17.54], [5.93, 1.64, 18.02], [5.93, 9.06, 18.19], [5.93, 4.07, 18.66], [3.95, 9.42, 19.79], [3.95, 3.71, 20.26], [3.95, 6.99, 20.43], [3.95, 1.28, 20.91], [5.93, 6.62, 22.03], [5.93, 1.64, 22.51], [5.93, 9.06, 22.68], [5.93, 4.07, 23.15], [3.95, 9.42, 24.28], [3.95, 3.74, 24.75], [4.03, 6.96, 24.9], [3.96, 1.29, 25.36], [5.92, 6.44, 26.53], [5.87, 1.55, 27.02], [6.22, 8.55, 27.97], [5.79, 3.98, 27.81], [4.74, 9.28, 29.78], [3.7, 4.12, 29.21], [3.08, 1.73, 29.64], [5.28, 0.96, 30.51], [5.52, 0.79, 44.57], [7.16, 1.22, 43.67], [6.4, 10.25, 42.82], [6.38, 2.26, 42.3], [4.58, 2.05, 41.44], [0.14, 0.06, 40.57], [5.41, 0.95, 40.08], [7.2, 1.17, 39.22], [6.35, 10.33, 38.31], [6.35, 2.3, 37.9], [4.56, 2.06, 37.01], [0.12, 0.08, 36.13], [5.4, 0.98, 35.62], [7.22, 1.18, 34.75], [6.35, 10.3, 33.89], [6.42, 2.28, 33.37], [4.58, 2.13, 32.52], [0.08, 0.14, 31.69], [5.52, 6.14, 44.57], [7.16, 6.57, 43.67], [6.4, 4.9, 42.82], [6.38, 7.61, 42.3], [4.58, 7.4, 41.44], [0.14, 5.41, 40.57], [5.41, 6.3, 40.08], [7.2, 6.52, 39.22], [6.35, 4.98, 38.31], [6.35, 7.64, 37.9], [4.56, 7.43, 37.01], [0.14, 5.42, 36.16], [5.4, 6.31, 35.68], [7.2, 6.53, 34.83], [6.37, 4.94, 33.99], [6.37, 7.59, 33.46], [4.52, 7.34, 32.66], [0.2, 5.42, 31.75], [0.25, 2.57, 44.57], [1.88, 3.01, 43.67], [1.12, 1.34, 42.82], [1.1, 4.04, 42.3], [7.21, 3.83, 41.44], [2.77, 1.85, 40.57], [0.13, 2.73, 40.08], [1.93, 2.95, 39.22], [1.08, 1.41, 38.31], [1.08, 4.08, 37.9], [7.21, 3.84, 37.01], [2.77, 1.85, 36.14], [0.14, 2.74, 35.64], [1.95, 2.93, 34.77], [1.13, 1.34, 33.92], [1.12, 4.02, 33.4], [7.15, 3.99, 32.59], [2.66, 1.98, 31.68], [0.25, 7.92, 44.57], [1.88, 8.36, 43.67], [1.12, 6.69, 42.82], [1.1, 9.39, 42.3], [7.21, 9.18, 41.44], [2.77, 7.2, 40.57], [0.13, 8.08, 40.08], [1.93, 8.3, 39.22], [1.08, 6.76, 38.31], [1.08, 9.43, 37.9], [7.19, 9.21, 37.0], [2.76, 7.22, 36.14], [0.13, 8.11, 35.67], [1.92, 8.32, 34.78], [1.09, 6.73, 33.95], [1.06, 9.38, 33.36], [7.15, 9.21, 32.62], [2.92, 6.94, 31.64], [2.89, 4.36, 44.57], [4.52, 4.79, 43.67], [3.76, 3.12, 42.82], [3.74, 5.82, 42.3], [1.94, 5.62, 41.44], [5.41, 3.63, 40.57], [2.77, 4.52, 40.08], [4.56, 4.73, 39.22], [3.71, 3.19, 38.31], [3.71, 5.86, 37.9], [1.93, 5.64, 37.01], [5.41, 3.62, 36.16], [2.76, 4.51, 35.67], [4.56, 4.7, 34.83], [3.76, 3.13, 33.95], [3.71, 5.78, 33.49], [1.86, 5.7, 32.6], [5.52, 3.66, 31.72], [2.89, 9.71, 44.57], [4.52, 10.14, 43.67], [3.76, 8.47, 42.82], [3.74, 0.47, 42.3], [1.94, 0.27, 41.44], [5.41, 8.98, 40.57], [2.77, 9.87, 40.08], [4.56, 10.08, 39.22], [3.71, 8.54, 38.31], [3.71, 0.51, 37.9], [1.92, 0.29, 37.0], [5.39, 9.0, 36.13], [2.76, 9.9, 35.63], [4.56, 10.11, 34.74], [3.72, 8.51, 33.88], [3.74, 0.47, 33.32], [1.9, 0.28, 32.5], [5.57, 8.6, 31.53]], "relaxed_positions_A": [[0.0, 6.6, 6.63], [1.98, 6.92, 7.96], [1.98, 9.19, 9.12], [1.97, 4.71, 9.83], [0.0, 9.35, 10.67], [7.9, 3.4, 10.83], [0.01, 6.92, 11.49], [7.91, 1.15, 11.97], [1.98, 6.64, 13.1], [1.98, 1.64, 13.53], [1.98, 9.06, 13.7], [1.98, 4.07, 14.18], [0.0, 9.42, 15.3], [0.0, 3.71, 15.78], [0.0, 6.99, 15.95], [0.0, 1.28, 16.42], [1.98, 6.62, 17.54], [1.98, 1.64, 18.02], [1.98, 9.06, 18.19], [1.98, 4.07, 18.66], [0.0, 9.42, 19.79], [0.0, 3.71, 20.26], [0.0, 6.99, 20.43], [0.0, 1.28, 20.91], [1.98, 6.62, 22.03], [1.98, 1.64, 22.51], [1.98, 9.06, 22.68], [1.98, 4.07, 23.15], [0.0, 9.42, 24.28], [0.0, 3.7, 24.76], [7.8, 7.0, 24.9], [7.86, 1.28, 25.44], [1.94, 6.68, 26.37], [2.03, 1.74, 27.01], [2.29, 9.02, 27.03], [1.79, 4.24, 27.64], [0.55, 9.76, 28.54], [7.86, 3.69, 29.34], [7.63, 1.24, 29.94], [2.42, 9.8, 30.47], [3.96, 6.6, 6.63], [5.94, 6.92, 7.96], [5.94, 9.19, 9.12], [5.93, 4.71, 9.83], [3.96, 9.35, 10.67], [3.95, 3.4, 10.83], [3.96, 6.92, 11.49], [3.95, 1.15, 11.97], [5.94, 6.64, 13.1], [5.93, 1.64, 13.53], [5.93, 9.06, 13.7], [5.93, 4.07, 14.18], [3.95, 9.42, 15.3], [3.95, 3.71, 15.78], [3.95, 6.99, 15.95], [3.95, 1.28, 16.42], [5.93, 6.62, 17.54], [5.93, 1.64, 18.02], [5.93, 9.06, 18.19], [5.93, 4.07, 18.66], [3.95, 9.42, 19.79], [3.95, 3.71, 20.26], [3.95, 6.99, 20.43], [3.95, 1.28, 20.91], [5.93, 6.62, 22.03], [5.93, 1.64, 22.51], [5.93, 9.06, 22.68], [5.93, 4.07, 23.15], [3.95, 9.42, 24.28], [3.95, 3.72, 24.74], [4.02, 6.97, 24.9], [3.97, 1.28, 25.36], [5.92, 6.46, 26.55], [5.87, 1.59, 27.01], [6.17, 8.6, 27.91], [5.82, 3.99, 27.84], [4.72, 9.28, 29.8], [3.73, 4.15, 29.24], [3.07, 1.74, 29.67], [5.28, 0.95, 30.53], [5.53, 0.78, 44.56], [7.16, 1.21, 43.66], [6.4, 10.24, 42.81], [6.38, 2.24, 42.3], [4.58, 2.03, 41.43], [0.14, 0.05, 40.56], [5.41, 0.93, 40.08], [7.2, 1.15, 39.21], [6.35, 10.31, 38.31], [6.35, 2.28, 37.89], [4.57, 2.05, 37.01], [0.12, 0.07, 36.12], [5.39, 0.97, 35.62], [7.22, 1.17, 34.75], [6.37, 10.3, 33.9], [6.44, 2.28, 33.38], [4.57, 2.13, 32.53], [0.11, 0.13, 31.73], [5.53, 6.12, 44.56], [7.16, 6.56, 43.66], [6.4, 4.89, 42.81], [6.38, 7.59, 42.3], [4.58, 7.38, 41.43], [0.14, 5.4, 40.56], [5.41, 6.28, 40.08], [7.2, 6.5, 39.21], [6.35, 4.96, 38.31], [6.35, 7.63, 37.89], [4.56, 7.42, 37.0], [0.14, 5.4, 36.15], [5.41, 6.3, 35.69], [7.21, 6.51, 34.83], [6.36, 4.92, 33.99], [6.38, 7.58, 33.49], [4.53, 7.33, 32.67], [0.23, 5.38, 31.73], [0.25, 2.56, 44.56], [1.89, 2.99, 43.66], [1.13, 1.32, 42.81], [1.11, 4.02, 42.3], [7.22, 3.82, 41.43], [2.78, 1.83, 40.56], [0.14, 2.72, 40.08], [1.93, 2.93, 39.21], [1.08, 1.39, 38.31], [1.08, 4.06, 37.89], [7.21, 3.83, 37.01], [2.77, 1.84, 36.14], [0.14, 2.73, 35.65], [1.95, 2.92, 34.77], [1.14, 1.34, 33.93], [1.12, 4.01, 33.42], [7.17, 3.97, 32.58], [2.64, 1.99, 31.69], [0.25, 7.91, 44.56], [1.89, 8.34, 43.66], [1.13, 6.67, 42.81], [1.11, 9.37, 42.3], [7.22, 9.17, 41.43], [2.78, 7.18, 40.56], [0.14, 8.07, 40.08], [1.93, 8.28, 39.21], [1.08, 6.74, 38.31], [1.08, 9.41, 37.89], [7.19, 9.2, 37.0], [2.77, 7.21, 36.13], [0.14, 8.09, 35.67], [1.93, 8.31, 34.77], [1.1, 6.71, 33.96], [1.06, 9.36, 33.4], [7.16, 9.19, 32.63], [2.94, 6.91, 31.62], [2.89, 4.34, 44.56], [4.52, 4.77, 43.66], [3.76, 3.1, 42.81], [3.74, 5.81, 42.3], [1.94, 5.6, 41.43], [5.41, 3.61, 40.56], [2.77, 4.5, 40.08], [4.57, 4.72, 39.21], [3.72, 3.18, 38.31], [3.72, 5.85, 37.89], [1.93, 5.63, 37.01], [5.42, 3.61, 36.16], [2.77, 4.5, 35.68], [4.58, 4.69, 34.83], [3.75, 3.13, 33.95], [3.72, 5.76, 33.5], [1.89, 5.68, 32.61], [5.52, 3.63, 31.72], [2.89, 9.69, 44.56], [4.52, 10.12, 43.66], [3.76, 8.45, 42.81], [3.74, 0.46, 42.3], [1.94, 0.25, 41.43], [5.41, 8.96, 40.56], [2.77, 9.85, 40.08], [4.57, 10.07, 39.21], [3.72, 8.53, 38.31], [3.72, 0.5, 37.89], [1.93, 0.28, 37.0], [5.39, 8.99, 36.12], [2.76, 9.9, 35.62], [4.57, 10.09, 34.74], [3.72, 8.5, 33.88], [3.77, 0.45, 33.32], [1.93, 0.27, 32.53], [5.58, 8.58, 31.51]], "largest_force_eV_per_A": 0.061}, "notes_on_the_results": {"warnings": ["InS's bare levels, and so the dipole, are those of its partly filled plane, and may be far from a real surface's. So may the line-up, where the crystals hardly bond.", "The joined cell has rearranged, moving an atom of S in InS by 2.8 Å, and another search could end elsewhere."]}, "run_times": ["structure search with the learned potential PET-MAD and D3 (188 atoms): 582 s on 16 vCPUs (AMD EPYC).", "r²SCAN+rVV10 potentials and edges of a bulk crystal in our DFT code (8 atoms): 10 s on 16 vCPUs (Intel Xeon).", "HSE06 band edges of a bulk crystal in our DFT code (8 atoms): 8 s on 16 vCPUs (AMD EPYC).", "r²SCAN+rVV10 relaxation of a slab in our DFT code, 3 runs (80 to 188 atoms): 79 to 584 s each on 16 vCPUs (Intel Xeon).", "r²SCAN+rVV10 single point of a slab in our DFT code (188 atoms): 414 s on 60 vCPUs (Intel Xeon).", "r²SCAN+rVV10 single point of a slab in our DFT code, 2 runs (80 to 108 atoms): 144 to 160 s each on 16 vCPUs (Intel Xeon)."]}